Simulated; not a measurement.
{"formula": "KLuCr2O8", "space_group": "P-3m1", "property": "Bader charges", "method": {"name": "r²SCAN, with Bader's analysis of the density", "program": "our DFT code", "known_error": "In our tests on over 100 crystals, our DFT code's and VASP's mean charges of an element differed by 0.01 e in the median, and by about 0.3 e at most, in perchlorates, where our DFT code's match a calculation with all the electrons."}, "notes": ["Sites are numbered by element in the order of the structure's list, and are given only where an element's atoms differ by 0.05 e or more.", "A Bader charge is not an oxidation state: in a salt it's usually smaller, and in an alloy it also counts how the atoms share the space.", "Our own script averages the atoms' charges, and gives any maximum of the density on a bond between two like atoms of a non-metal or metalloid to those atoms.", "The remaining notes are on the crystal's structure and ground state.", "In a chromate or an alkali metal's vanadate, the gap in r²SCAN can be too wide, as four were by 15 to 23% in our tests."], "structure": {"cell": {"a": 5.651, "c": 7.383}, "sites": [["K", "1a", 0, 0, 0], ["Lu", "1b", 0, 0, 0.5], ["Cr", "2d", "1/3", "2/3", 0.2412], ["O", "2d", "1/3", "2/3", 0.0256], ["O", "6i", 0.1737, 0.8263, 0.3148]], "relaxed_in": "r²SCAN", "starting_structure": "a guess, made by putting other elements into a known structure and scaling its cell"}, "values": {"mean_charges_e": {"K": 0.9, "Lu": 2.31, "Cr": 2.22, "O": -0.96}, "charges_of_unlike_sites_e": {"O1": -0.78, "O2": -1.01}, "mean_basin_volumes_Å3": {"K": 20.0, "Lu": 12.1, "Cr": 7.3, "O": 18.4}}, "ground_state": {"method": "r²SCAN", "program": "our DFT code", "energy_above_hull_meV_per_atom": 0, "magnetic_order": "none"}, "notes_on_the_results": {"notes": ["The basins leave out 5% of the cell, where the density is under 0.001 electrons per bohr³."]}, "run_times": {"this_property": ["Our DFT code, r²SCAN single point with Bader charges (12 atoms, 240 k-points): 19 s on 4 vCPUs (Intel Xeon)."]}}